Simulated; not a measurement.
{"material": "R-3m LiCoO₂(10-14) on P-4m2 CdZnTe₂(001) [zincblende (100)]", "family": "junctions of semiconductors and insulators", "design": {"substrate": "CdZnTe2", "film": "LiCoO2", "fit": 1}, "method": "One abrupt interface between two stoichiometric slabs in vacuum, at 0 K, with the film strained to the substrate. Indices are on the axes of each space group's standard setting. Each crystal was relaxed beforehand in r²SCAN+rVV10 in VASP. The learned potential PET-MAD ranked its faces and endings, and with D3 chose the arrangement, and but for magnetic metals and some other magnets set the film's thinning and inner displacements and each slab's far face, which DFT holds as they are. r²SCAN+rVV10 in our DFT code (PAW, 480 eV, dipole correction) relaxed up to 6 Å on each side of the interface, and the same atoms of each slab alone, for up to three pairs of endings. The values are those of the pair with the highest work of separation less the cost of its two cuts, which is the potential's less what the bare slabs gain in DFT. Band edges are those of the unstrained bulk crystals in HSE06, plus any spin–orbit shift from r²SCAN in VASP, lined up by the atoms' potentials in each slab's middle, and followed to the interface along any field there.", "check_against_measurements": {"summary": "The valence offsets were compared with published measurements on 103 pairs, whatever face was measured, and the conduction offsets on 40, many of them derived from measured gaps. They were 0.91 and 0.93 eV off (root mean square). Half of the valence offsets were within 0.38 eV, but 19 missed by over 1 eV, and the worst by 3.9 eV. Sorted afterwards, those with a face that is said to be made neutral by a partly filled plane, or with a warning of a field, did no better than predicting no change, and those with a gap of over 6 eV were about 1.2 eV off. The work and the dipole are unchecked. About a fifth of the library was added after this comparison: most of its magnets, ordered alloys and semimetals, every crystal of over 24 atoms, and those with Pr, Nd or a noble gas.", "properties": {"valence offset": {"bar": "missed, with a mean error in a change of 0.92 eV, against a bar of 0.35 and 1.76 for predicting no change", "least_change_taken_as_resolved": "0.95 eV"}, "conduction offset": {"bar": "missed, with a mean error in a change of 0.70 eV, against a bar of 0.35 and 1.42 for predicting no change", "least_change_taken_as_resolved": "0.95 eV"}}}, "warnings": ["Under this face, CdZnTe₂'s ordered cell has planes with unlike shares of Cd and Zn, where a random alloy's are alike. So its bare levels and the values belong to this ordering and ending, and needn't be the alloy's.", "LiCoO₂ is taken to have no magnetic order, and so has no spin here, whether or not r²SCAN would give it a moment.", "CdZnTe₂ is a small ordered cell, which stands for a crystal whose mixed atoms are usually disordered. Its gap and band edges may differ from a random one's by a few tenths of an eV.", "Nothing tests how far the two crystals would react in time, or whether this interface could be grown. Other faces, endings or oxygen contents can give very different values."], "caution": "Some of these results are doubtful; see the notes after them.", "substrate": {"formula": "CdZnTe2", "space_group": "P-4m2", "lattice_lengths_A": [4.431, 4.431, 6.381], "face": "(001)", "cells_in_the_ending": 2, "outer_planes_before_relaxing": "Zn, Te₂ at 1.5 Å", "on_the_relaxed_bare_face": "each element's outermost atom lies at a depth of 0.0 Å for Te, 0.0 Å for Zn and 1.8 Å for Cd", "hse06_gap_eV": 1.53, "r2scan_rvv10_gap_without_spin_orbit_coupling_eV": 1.36, "spin_orbit_coupling_included": true, "bare_ionisation_energy_eV": 5.2, "bare_electron_affinity_eV": 3.67}, "film": {"formula": "LiCoO2", "space_group": "R-3m", "lattice_lengths_A": [2.803, 2.803, 13.86], "face": "(10-14)", "cells_in_the_ending": 1, "outer_planes_before_relaxing": "LiCoO₂, LiCoO₂ at 2.1 Å", "on_the_relaxed_bare_face": "each element's outermost atom lies at a depth of 0.0 Å for O, 0.0 Å for Li and 0.1 Å for Co", "note": "The lattice lengths are the unstrained crystal's, and the bare levels the strained film's.", "hse06_gap_eV": 4.25, "r2scan_rvv10_gap_without_spin_orbit_coupling_eV": 1.92, "spin_orbit_coupling_included": false, "bare_ionisation_energy_eV": 6.38, "bare_electron_affinity_eV": 2.12}, "fit": "5 cells of LiCoO₂(10-14) on 4 of CdZnTe₂(001), with [3-2-1-1] along [110], in 78.5 Å² and 244 atoms; the film is strained by +0.0% and −0.7% in the plane and +0.5% along its normal", "values": {"valence_offset_eV": -2.03, "conduction_offset_eV": 0.69, "work_of_separation_J_per_m2": 0.55, "shortest_distance_across_A": 1.99, "interface_dipole_eV": -0.85, "alignment": "straddling (type I), with the lower conduction edge in CdZnTe₂ and the higher valence edge in CdZnTe₂"}, "standard_errors": {}, "definitions": {"valence_offset_eV": "The film's valence edge less the substrate's.", "conduction_offset_eV": "The film's conduction edge less the substrate's.", "work_of_separation_J_per_m2": "The energy to part the interface into two relaxed slabs, with the film still strained.", "shortest_distance_across_A": "The shortest distance between an atom of the substrate and one of the film.", "interface_dipole_eV": "How far joining raises the film's levels against the substrate's, from where a common vacuum level puts them."}, "search": ["the learned potential PET-MAD, with D3's dispersion, relaxed 32 placings, and has a work of separation of 0.51 J/m² for this one", "CdZnTe₂(001) is made neutral by a partly filled outer plane, and ends, before relaxing and in 2 cells of its face, in Zn, Te₂ at 1.5 Å", "LiCoO₂ ends, before relaxing and in one cell of its face, in LiCoO₂, LiCoO₂ at 2.1 Å", "CdZnTe₂'s indices are on its ordered cell's axes, and its (001) is the (100) face of its parent zincblende"], "other_endings": [], "bonding": "shortest distance across 1.99 Å (O–Zn, the film's atom first); contacts within 1.17 times their covalent radii and 0.7 Å of both atoms' shortest: O–Zn 2.5 per nm² at 1.99–2.06 Å, Co–Te 2.5 per nm² at 2.91–2.96 Å", "structure": {"cell_A": [[4.431, 4.431, 0.0], [-8.861, 8.861, 0.0], [0.0, 0.0, 56.0]], "symbols": "Zn Te Te Cd Cd Te Te Zn Zn Te Te Cd Cd Te Te Zn Zn Te Te Cd Cd Te Te Zn Zn Te Te Cd Cd Te Te Zn Zn Te Te Cd Cd Te Te Zn Zn Te Te Cd Cd Te Te Zn Zn Te Te Cd Cd Te Te Zn Zn Te Te Cd Cd Te Te Zn O Li Co O O Li Co O O Li Co O O Li Co O O Li Co O O Li Co O O Li Co O O Li Co O O Li Co O O Li Co O O Li Co O O Li Co O O Li Co O O Li Co O O Li Co O O Li Co O O Li Co O O Li Co O O Li Co O O Li Co O O Li Co O O Li Co O O Li Co O O Li Co O O Li Co O O Li Co O O Li Co O O Li Co O O Li Co O O Li Co O O Li Co O O Li Co O O Li Co O O Li Co O O Li Co O O Li Co O O Li Co O O Li Co O O Li Co O O Li Co O O Li Co O O Li Co O O Li Co O O Li Co O O Li Co O", "substrate_atoms": 64, "positions_from_the_learned_potential_A": [[2.22, 2.22, 7.2], [2.22, 4.67, 7.2], [-2.21, 4.21, 7.2], [-8.85, 8.86, 8.98], [0.01, 4.43, 8.98], [-0.01, 6.64, 10.73], [0.01, 2.21, 10.72], [2.22, 2.22, 12.17], [2.22, 6.65, 12.17], [2.22, 4.43, 13.64], [-2.22, 4.43, 13.64], [0.0, 0.0, 15.37], [0.0, 4.43, 15.37], [0.0, 6.65, 17.09], [0.0, 2.22, 17.09], [2.22, 2.22, 18.56], [2.22, 6.65, 18.56], [2.22, 4.43, 20.02], [-2.22, 4.43, 20.02], [0.0, 0.0, 21.75], [0.0, 4.43, 21.75], [0.0, 6.65, 23.47], [0.0, 2.22, 23.47], [2.22, 2.22, 24.94], [2.22, 6.65, 24.94], [2.18, 4.44, 26.38], [-2.18, 4.44, 26.4], [-8.84, 8.85, 28.03], [0.01, 4.45, 28.19], [-0.14, 6.77, 29.87], [0.25, 2.18, 29.78], [-2.13, 2.17, 30.61], [-2.21, 6.65, 7.2], [-2.21, 9.1, 7.2], [-6.64, 8.64, 7.2], [-4.42, 4.43, 8.98], [-4.42, 8.86, 8.98], [-4.44, 11.08, 10.73], [-4.42, 6.64, 10.72], [-2.22, 6.65, 12.17], [-2.22, 11.08, 12.17], [-2.22, 8.86, 13.64], [-6.65, 8.86, 13.64], [-4.43, 4.43, 15.37], [-4.43, 8.86, 15.37], [-4.43, 11.08, 17.09], [-4.43, 6.65, 17.09], [-2.22, 6.65, 18.56], [-2.22, 11.08, 18.56], [-2.22, 8.86, 20.02], [-6.65, 8.86, 20.02], [-4.43, 4.43, 21.75], [-4.43, 8.86, 21.75], [-4.43, 11.08, 23.47], [-4.43, 6.65, 23.47], [-2.22, 6.65, 24.94], [-2.22, 11.08, 24.94], [-2.27, 8.85, 26.39], [-6.59, 8.85, 26.38], [-4.44, 4.44, 28.02], [-4.44, 8.84, 28.21], [-4.67, 11.13, 29.81], [-4.33, 6.52, 29.89], [-2.31, 11.03, 30.69], [-7.24, 9.29, 48.8], [-3.78, 11.93, 48.8], [-5.62, 8.36, 48.69], [-4.81, 10.1, 48.67], [-5.5, 8.4, 46.86], [-7.44, 9.23, 46.78], [-4.73, 10.13, 46.75], [-0.41, 1.23, 46.65], [-4.66, 10.15, 44.82], [-5.65, 8.35, 44.74], [-3.87, 11.89, 44.74], [-7.52, 9.21, 44.66], [-3.79, 11.92, 42.83], [-4.78, 10.12, 42.74], [-7.44, 9.23, 42.74], [-6.65, 10.97, 42.66], [-7.35, 9.26, 40.83], [-3.91, 11.88, 40.74], [-5.68, 8.34, 40.74], [-4.89, 10.08, 40.66], [-5.6, 8.36, 38.83], [-7.47, 9.22, 38.75], [-4.81, 10.11, 38.75], [-4.02, 11.85, 38.66], [-4.74, 10.13, 36.83], [-5.73, 8.32, 36.78], [-3.95, 11.87, 36.75], [-7.6, 9.18, 36.67], [-3.88, 11.9, 34.84], [-4.85, 10.1, 34.75], [-7.53, 9.2, 34.75], [-6.76, 10.93, 34.66], [-7.42, 9.23, 32.84], [-4.13, 11.87, 32.78], [-5.7, 8.35, 32.84], [-4.99, 10.03, 32.8], [0.73, 3.09, 48.8], [-0.23, 1.29, 48.8], [-6.51, 11.02, 48.69], [3.16, 3.9, 48.67], [-6.39, 11.06, 46.86], [0.54, 3.03, 46.78], [3.24, 3.93, 46.75], [-1.3, 3.89, 46.65], [3.31, 3.95, 44.82], [-6.53, 11.01, 44.74], [-0.33, 1.26, 44.74], [0.46, 3.0, 44.66], [-0.25, 1.29, 42.83], [3.2, 3.92, 42.74], [0.54, 3.03, 42.74], [1.33, 4.77, 42.66], [0.62, 3.05, 40.83], [-0.36, 1.25, 40.74], [-6.57, 11.0, 40.74], [3.08, 3.88, 40.66], [-6.48, 11.02, 38.83], [0.51, 3.02, 38.75], [3.17, 3.9, 38.75], [-0.48, 1.22, 38.66], [3.24, 3.93, 36.83], [-6.62, 10.99, 36.79], [-0.41, 1.24, 36.76], [0.38, 2.98, 36.69], [-0.33, 1.28, 34.85], [3.11, 3.91, 34.73], [0.46, 3.01, 34.77], [1.23, 4.75, 34.65], [0.54, 3.04, 32.89], [-0.42, 1.16, 32.73], [-6.62, 10.98, 32.81], [2.95, 3.85, 32.72], [-0.15, 5.75, 48.8], [-1.12, 3.95, 48.8], [1.46, 4.81, 48.69], [2.27, 6.56, 48.67], [1.59, 4.85, 46.86], [-0.35, 5.69, 46.78], [-2.07, 2.16, 46.75], [-2.18, 6.55, 46.65], [-2.0, 2.18, 44.82], [1.44, 4.81, 44.74], [-1.22, 3.92, 44.74], [-0.43, 5.66, 44.66], [-1.13, 3.94, 42.83], [-2.12, 2.14, 42.74], [-0.35, 5.69, 42.74], [0.44, 7.43, 42.66], [-0.26, 5.71, 40.83], [-1.25, 3.91, 40.74], [1.41, 4.79, 40.74], [2.2, 6.54, 40.66], [1.49, 4.82, 38.83], [-0.38, 5.68, 38.75], [2.28, 6.56, 38.75], [-1.37, 3.87, 38.66], [-2.08, 2.16, 36.83], [1.35, 4.8, 36.8], [-1.29, 3.9, 36.76], [-0.5, 5.64, 36.68], [-1.21, 3.92, 34.85], [2.24, 6.57, 34.69], [-0.43, 5.67, 34.75], [0.36, 7.4, 34.58], [-0.37, 5.65, 32.85], [-1.39, 3.95, 32.8], [1.33, 4.74, 32.8], [2.1, 6.49, 32.57], [-1.04, 8.41, 48.8], [-2.01, 6.61, 48.8], [0.58, 7.47, 48.69], [-3.04, 4.79, 48.67], [0.7, 7.51, 46.86], [-1.23, 8.35, 46.78], [-2.96, 4.81, 46.75], [-3.07, 9.21, 46.65], [-2.89, 4.84, 44.82], [0.56, 7.47, 44.74], [-2.1, 6.58, 44.74], [-1.32, 8.32, 44.66], [-2.02, 6.6, 42.83], [-3.01, 4.8, 42.74], [-1.23, 8.34, 42.74], [-4.88, 5.66, 42.66], [-1.15, 8.37, 40.83], [-2.14, 6.57, 40.74], [0.52, 7.45, 40.74], [-3.12, 4.77, 40.66], [0.61, 7.48, 38.83], [-1.27, 8.33, 38.75], [-3.04, 4.79, 38.75], [-2.25, 6.53, 38.66], [-2.96, 4.82, 36.83], [0.47, 7.45, 36.77], [-2.17, 6.55, 36.75], [-1.38, 8.29, 36.65], [-2.08, 6.58, 34.85], [-3.08, 4.78, 34.65], [-1.31, 8.32, 34.72], [-4.99, 5.62, 34.59], [-1.25, 8.35, 32.81], [-2.29, 6.52, 32.6], [0.39, 7.42, 32.69], [-3.22, 4.7, 32.67], [-6.36, 6.64, 48.8], [-2.89, 9.27, 48.8], [-4.74, 5.7, 48.69], [-3.93, 7.44, 48.67], [-4.62, 5.74, 46.86], [-6.55, 6.57, 46.78], [-3.84, 7.47, 46.75], [-3.96, 11.87, 46.65], [-3.77, 7.49, 44.82], [-4.76, 5.69, 44.74], [-2.99, 9.24, 44.74], [-2.2, 10.98, 44.66], [-2.9, 9.26, 42.83], [-3.89, 7.46, 42.74], [-6.55, 6.57, 42.74], [-5.76, 8.32, 42.66], [-6.47, 6.6, 40.83], [-3.02, 9.23, 40.74], [-4.79, 5.68, 40.74], [-4.01, 7.42, 40.66], [-4.71, 5.71, 38.83], [-2.15, 10.99, 38.75], [-3.92, 7.45, 38.75], [-3.14, 9.19, 38.66], [-3.85, 7.47, 36.83], [-4.84, 5.65, 36.76], [-3.06, 9.21, 36.74], [-2.27, 10.95, 36.62], [-2.98, 9.23, 34.84], [-3.94, 7.4, 34.74], [-2.22, 10.96, 34.72], [-5.9, 8.25, 34.66], [-6.56, 6.58, 32.72], [-3.18, 9.1, 32.83], [-4.81, 5.67, 32.73], [-4.09, 7.42, 32.81]], "relaxed_positions_A": [[2.22, 2.22, 7.2], [2.22, 4.67, 7.2], [-2.21, 4.21, 7.2], [-8.85, 8.86, 8.98], [0.01, 4.43, 8.98], [-0.01, 6.64, 10.73], [0.01, 2.21, 10.72], [2.22, 2.22, 12.17], [2.22, 6.65, 12.17], [2.22, 4.43, 13.64], [-2.22, 4.43, 13.64], [0.0, 0.0, 15.37], [0.0, 4.43, 15.37], [0.0, 6.65, 17.09], [0.0, 2.22, 17.09], [2.22, 2.22, 18.56], [2.22, 6.65, 18.56], [2.22, 4.43, 20.02], [-2.22, 4.43, 20.02], [0.0, 0.0, 21.75], [0.0, 4.43, 21.75], [0.0, 6.65, 23.47], [0.0, 2.22, 23.47], [2.22, 2.22, 24.94], [2.22, 6.65, 24.94], [2.18, 4.45, 26.39], [-2.19, 4.44, 26.41], [-8.85, 8.86, 28.03], [-0.0, 4.42, 28.18], [-0.13, 6.74, 29.91], [0.25, 2.16, 29.81], [-2.13, 2.15, 30.62], [-2.21, 6.65, 7.2], [-2.21, 9.1, 7.2], [-6.64, 8.64, 7.2], [-4.42, 4.43, 8.98], [-4.42, 8.86, 8.98], [-4.44, 11.08, 10.73], [-4.42, 6.64, 10.72], [-2.22, 6.65, 12.17], [-2.22, 11.08, 12.17], [-2.22, 8.86, 13.64], [-6.65, 8.86, 13.64], [-4.43, 4.43, 15.37], [-4.43, 8.86, 15.37], [-4.43, 11.08, 17.09], [-4.43, 6.65, 17.09], [-2.22, 6.65, 18.56], [-2.22, 11.08, 18.56], [-2.22, 8.86, 20.02], [-6.65, 8.86, 20.02], [-4.43, 4.43, 21.75], [-4.43, 8.86, 21.75], [-4.43, 11.08, 23.47], [-4.43, 6.65, 23.47], [-2.22, 6.65, 24.94], [-2.22, 11.08, 24.94], [-2.26, 8.85, 26.4], [-6.6, 8.85, 26.38], [-4.45, 4.43, 28.05], [-4.43, 8.85, 28.2], [-4.69, 11.13, 29.8], [-4.36, 6.52, 29.91], [-2.33, 11.06, 30.68], [-7.25, 9.29, 48.79], [-3.79, 11.93, 48.8], [-5.63, 8.36, 48.68], [-4.82, 10.1, 48.66], [-5.51, 8.4, 46.86], [-7.44, 9.23, 46.78], [-4.74, 10.13, 46.75], [-0.42, 1.23, 46.64], [-4.67, 10.15, 44.82], [-5.66, 8.35, 44.73], [-3.88, 11.89, 44.73], [-7.53, 9.21, 44.65], [-3.8, 11.92, 42.82], [-4.79, 10.12, 42.74], [-7.44, 9.23, 42.74], [-6.66, 10.97, 42.65], [-7.36, 9.25, 40.82], [-3.92, 11.88, 40.74], [-5.69, 8.34, 40.74], [-4.9, 10.08, 40.66], [-5.6, 8.36, 38.83], [-7.48, 9.22, 38.74], [-4.82, 10.11, 38.74], [-4.03, 11.85, 38.66], [-4.74, 10.13, 36.83], [-5.72, 8.32, 36.77], [-3.95, 11.87, 36.74], [-7.6, 9.18, 36.67], [-3.88, 11.9, 34.84], [-4.84, 10.1, 34.76], [-7.52, 9.21, 34.75], [-6.74, 10.94, 34.65], [-7.43, 9.23, 32.85], [-4.13, 11.87, 32.79], [-5.71, 8.35, 32.83], [-5.0, 10.04, 32.81], [0.72, 3.09, 48.79], [-0.24, 1.29, 48.8], [-6.52, 11.02, 48.68], [3.15, 3.9, 48.66], [-6.4, 11.06, 46.86], [0.53, 3.03, 46.78], [3.24, 3.93, 46.75], [-1.31, 3.89, 46.64], [3.31, 3.95, 44.82], [-6.54, 11.01, 44.73], [-0.34, 1.26, 44.73], [0.45, 3.0, 44.65], [-0.26, 1.29, 42.82], [3.19, 3.91, 42.74], [0.53, 3.03, 42.74], [1.32, 4.77, 42.65], [0.61, 3.05, 40.82], [-0.37, 1.25, 40.74], [-6.57, 11.0, 40.74], [3.07, 3.88, 40.66], [-6.49, 11.02, 38.83], [0.5, 3.02, 38.74], [3.16, 3.9, 38.74], [-0.49, 1.21, 38.66], [3.24, 3.93, 36.83], [-6.62, 10.99, 36.78], [-0.41, 1.24, 36.75], [0.38, 2.98, 36.69], [-0.32, 1.28, 34.85], [3.12, 3.91, 34.74], [0.47, 3.01, 34.77], [1.24, 4.76, 34.65], [0.54, 3.04, 32.89], [-0.43, 1.17, 32.75], [-6.63, 10.98, 32.8], [2.95, 3.85, 32.73], [-0.16, 5.75, 48.79], [-1.13, 3.95, 48.8], [1.45, 4.81, 48.68], [2.26, 6.56, 48.66], [1.58, 4.85, 46.86], [-0.36, 5.69, 46.78], [-2.08, 2.16, 46.75], [-2.19, 6.55, 46.64], [-2.01, 2.18, 44.82], [1.43, 4.81, 44.73], [-1.23, 3.92, 44.73], [-0.44, 5.66, 44.65], [-1.14, 3.94, 42.82], [-2.13, 2.14, 42.74], [-0.36, 5.69, 42.74], [0.43, 7.43, 42.65], [-0.27, 5.71, 40.82], [-1.26, 3.91, 40.74], [1.4, 4.79, 40.74], [2.19, 6.54, 40.66], [1.48, 4.82, 38.83], [-0.39, 5.68, 38.74], [2.27, 6.56, 38.74], [-1.37, 3.87, 38.66], [-2.08, 2.16, 36.83], [1.35, 4.79, 36.78], [-1.29, 3.9, 36.75], [-0.5, 5.64, 36.68], [-1.2, 3.93, 34.85], [2.24, 6.58, 34.7], [-0.42, 5.67, 34.74], [0.36, 7.4, 34.6], [-0.37, 5.66, 32.86], [-1.39, 3.95, 32.81], [1.33, 4.74, 32.8], [2.11, 6.49, 32.6], [-1.05, 8.41, 48.79], [-2.01, 6.61, 48.8], [0.57, 7.47, 48.68], [-3.05, 4.79, 48.66], [0.69, 7.51, 46.86], [-1.24, 8.35, 46.78], [-2.97, 4.81, 46.75], [-3.08, 9.21, 46.64], [-2.9, 4.84, 44.82], [0.55, 7.46, 44.73], [-2.11, 6.58, 44.73], [-1.33, 8.32, 44.65], [-2.03, 6.6, 42.82], [-3.01, 4.8, 42.74], [-1.24, 8.34, 42.74], [-4.89, 5.66, 42.65], [-1.16, 8.37, 40.82], [-2.14, 6.57, 40.74], [0.51, 7.45, 40.74], [-3.13, 4.76, 40.66], [0.6, 7.48, 38.83], [-1.27, 8.33, 38.74], [-3.05, 4.79, 38.74], [-2.26, 6.53, 38.66], [-2.96, 4.82, 36.83], [0.48, 7.45, 36.75], [-2.17, 6.56, 36.74], [-1.38, 8.3, 36.65], [-2.08, 6.58, 34.84], [-3.08, 4.78, 34.67], [-1.31, 8.32, 34.71], [-4.99, 5.62, 34.6], [-1.24, 8.36, 32.81], [-2.29, 6.52, 32.62], [0.4, 7.42, 32.69], [-3.22, 4.71, 32.69], [-6.37, 6.64, 48.79], [-2.9, 9.27, 48.8], [-4.75, 5.7, 48.68], [-3.94, 7.44, 48.66], [-4.62, 5.74, 46.86], [-6.56, 6.57, 46.78], [-3.85, 7.47, 46.75], [-3.96, 11.87, 46.64], [-3.78, 7.49, 44.82], [-4.77, 5.69, 44.73], [-3.0, 9.24, 44.73], [-2.21, 10.98, 44.65], [-2.91, 9.26, 42.82], [-3.9, 7.46, 42.74], [-6.56, 6.57, 42.74], [-5.77, 8.31, 42.65], [-6.47, 6.6, 40.82], [-3.03, 9.23, 40.74], [-4.8, 5.68, 40.74], [-4.02, 7.42, 40.66], [-4.72, 5.7, 38.83], [-2.16, 10.99, 38.74], [-3.93, 7.45, 38.74], [-3.15, 9.19, 38.66], [-3.85, 7.48, 36.83], [-4.83, 5.65, 36.75], [-3.06, 9.21, 36.74], [-2.28, 10.95, 36.63], [-2.98, 9.23, 34.84], [-3.93, 7.4, 34.75], [-2.22, 10.97, 34.72], [-5.89, 8.26, 34.65], [-6.56, 6.58, 32.73], [-3.18, 9.11, 32.82], [-4.82, 5.68, 32.72], [-4.1, 7.42, 32.83]], "largest_force_eV_per_A": 0.039}, "notes_on_the_results": {"known_limit": "Our DFT code often warns that a k-mesh, which is shifted off Γ, lacks the crystal's symmetry. For 107 bulk crystals with that warning, the HSE06 gaps were within 0.1 eV of VASP's. Its effect on the slabs is untested. ", "warnings": ["CdZnTe₂'s bare levels, and so the dipole, are those of its partly filled plane, and may be far from a real surface's. So may the line-up, where the crystals hardly bond.", "Alone, the slab of CdZnTe₂ has rearranged, moving an atom of Zn by 1.4 Å. Its bare levels are that slab's, and the work is measured against it."]}, "run_times": ["structure search with the learned potential PET-MAD and D3 (244 atoms): 723 s on 16 vCPUs (AMD EPYC).", "r²SCAN+rVV10 potentials and edges of a bulk crystal in our DFT code, 2 runs (4 atoms): 5 to 6 s each on 16 vCPUs (AMD EPYC).", "HSE06 band edges of a bulk crystal in our DFT code, 2 runs (4 atoms): 6 to 8 s each on 16 vCPUs (AMD EPYC).", "r²SCAN+rVV10 relaxation of a slab in our DFT code, 3 runs (64 to 244 atoms): 97 to 2,391 s each on 16 vCPUs (Intel Xeon).", "r²SCAN+rVV10 single point of a slab in our DFT code, 3 runs (64 to 244 atoms): 47 to 487 s each on 16 vCPUs (Intel Xeon)."]}